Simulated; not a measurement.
{"formula": "CuCr4Se8", "space_group": "F-43m", "property": "Bader charges", "method": {"name": "r²SCAN, with Bader's analysis of the density", "program": "our DFT code", "known_error": "In our tests on over 100 crystals, our DFT code's and VASP's mean charges of an element differed by 0.01 e in the median, and by about 0.3 e at most, in perchlorates, where our DFT code's match a calculation with all the electrons."}, "notes": ["A Bader charge is not an oxidation state: in a salt it's usually smaller, and in an alloy it also counts how the atoms share the space.", "Our own script averages the atoms' charges, and gives any maximum of the density on a bond between two like atoms of a non-metal or metalloid to those atoms.", "Electrons between the atoms, as in an electride, count as an atom's unless the density has a maximum there.", "The remaining notes are on the crystal's structure and ground state.", "Without a U, r²SCAN can turn an insulating sulfide or selenide with moments into a metal, as r²SCAN did GaV₄S₈ in our tests, though most such metals had no gap in HSE06 either.", "r²SCAN can give a metal moments that are too large, or that the real one lacks, and can choose the wrong order."], "values": {"mean_charges_e": {"Cu": 0.5, "Cr": 1.22, "Se": -0.67}, "mean_basin_volumes_Å3": {"Cu": 14.5, "Cr": 10.4, "Se": 26.5}}, "structure": {"cell": {"a": 10.24}, "sites": [["Cu", "4a", 0, 0, 0], ["Cr", "16e", 0.3808, 0.3808, 0.3808], ["Se", "16e", 0.1325, 0.1325, 0.1325], ["Se", "16e", 0.6226, 0.6226, 0.6226]], "relaxed_in": "r²SCAN", "starting_structure": "a guess, made by putting other elements into a known structure and scaling its cell"}, "ground_state": {"method": "r²SCAN", "program": "our DFT code", "energy_above_hull_meV_per_atom": 22, "magnetic_order": "ferromagnetic"}, "run_times": {"this_property": ["Our DFT code, r²SCAN single point with Bader charges (13 atoms, 7×7×7 k-mesh, spin-polarised): 3.5 min on 4 vCPUs (Intel Xeon)."]}}